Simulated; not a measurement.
{"material": "C2/c CaGa₄O₇(20-1) on R-3c MgCO₃(10-14)", "family": "junctions of semiconductors and insulators", "design": {"substrate": "MgCO3", "film": "CaGa4O7", "fit": 1}, "method": "One abrupt interface between two stoichiometric slabs in vacuum, at 0 K, with the film strained to the substrate. Indices are on the axes of each space group's standard setting. Each crystal was relaxed beforehand in r²SCAN+rVV10 in VASP. The learned potential PET-MAD ranked its faces and endings, and with D3 chose the arrangement, and but for magnetic metals and some other magnets set the film's thinning and inner displacements and each slab's far face, which DFT holds as they are. r²SCAN+rVV10 in our DFT code (PAW, 480 eV, dipole correction) relaxed up to 6 Å on each side of the interface, and the same atoms of each slab alone, for up to three pairs of endings. The values are those of the pair with the highest work of separation less the cost of its two cuts, which is the potential's less what the bare slabs gain in DFT. Band edges are those of the unstrained bulk crystals in HSE06, plus any spin–orbit shift from r²SCAN in VASP, lined up by the atoms' potentials in each slab's middle, and followed to the interface along any field there.", "check_against_measurements": {"summary": "The valence offsets were compared with published measurements on 103 pairs, whatever face was measured, and the conduction offsets on 40, many of them derived from measured gaps. They were 0.91 and 0.93 eV off (root mean square). Half of the valence offsets were within 0.38 eV, but 19 missed by over 1 eV, and the worst by 3.9 eV. Sorted afterwards, those with a face that is said to be made neutral by a partly filled plane, or with a warning of a field, did no better than predicting no change, and those with a gap of over 6 eV were about 1.2 eV off. The work and the dipole are unchecked. About a fifth of the library was added after this comparison: most of its magnets, ordered alloys and semimetals, every crystal of over 24 atoms, and those with Pr, Nd or a noble gas.", "properties": {"valence offset": {"bar": "missed, with a mean error in a change of 0.92 eV, against a bar of 0.35 and 1.76 for predicting no change", "least_change_taken_as_resolved": "0.95 eV"}, "conduction offset": {"bar": "missed, with a mean error in a change of 0.70 eV, against a bar of 0.35 and 1.42 for predicting no change", "least_change_taken_as_resolved": "0.95 eV"}}}, "known_limit": "Our DFT code often warns that a k-mesh, which is shifted off Γ, lacks the crystal's symmetry. For 107 bulk crystals with that warning, the HSE06 gaps were within 0.1 eV of VASP's. Its effect on the slabs is untested.", "warnings": ["Nothing tests how far the two crystals would react in time, or whether this interface could be grown. Other faces, endings or oxygen contents can give very different values."], "caution": "Some of these results are doubtful; see the notes after them.", "substrate": {"formula": "MgCO3", "space_group": "R-3c", "lattice_lengths_A": [4.619, 4.619, 14.78], "face": "(10-14)", "cells_in_the_ending": 1, "outer_planes_before_relaxing": "O₂, Mg₂C₂O₂ at 0.8 Å, O₂ at 1.5 Å, O₂ at 2.7 Å", "on_the_relaxed_bare_face": "each element's outermost atom lies at a depth of 0.0 Å for O, 0.7 Å for C and 0.8 Å for Mg", "hse06_gap_eV": 7.15, "r2scan_rvv10_gap_without_spin_orbit_coupling_eV": 5.78, "spin_orbit_coupling_included": false, "bare_ionisation_energy_eV": 8.59, "bare_electron_affinity_eV": 1.44}, "film": {"formula": "CaGa4O7", "space_group": "C2/c", "lattice_lengths_A": [13.099, 9.117, 5.619], "face": "(20-1)", "cells_in_the_ending": 1, "outer_planes_before_relaxing": "Ga₂, O₂ at 0.6 Å, CaO₂ at 1.1 Å, O₂ at 1.6 Å (the cut goes through a plane of Ga₄, and leaves it partly filled, with Ga₂)", "on_the_relaxed_bare_face": "each element's outermost atom lies at a depth of 0.0 Å for O, 0.7 Å for Ga and 1.7 Å for Ca", "note": "The lattice lengths are the unstrained crystal's, and the bare levels the strained film's.", "hse06_gap_eV": 4.48, "r2scan_rvv10_gap_without_spin_orbit_coupling_eV": 3.27, "spin_orbit_coupling_included": true, "bare_ionisation_energy_eV": 7.52, "bare_electron_affinity_eV": 3.03}, "fit": "1 cell of CaGa₄O₇(20-1) on 2 of MgCO₃(10-14), with [1-12] along [3-2-1-1], in 67.1 Å² and 236 atoms; the film is strained by +1.3% and −2.6% in the plane and +0.9% along its normal", "values": {"valence_offset_eV": 0.96, "conduction_offset_eV": -1.71, "work_of_separation_J_per_m2": 0.94, "shortest_distance_across_A": 1.99, "interface_dipole_eV": -0.12, "alignment": "straddling (type I), with the lower conduction edge in CaGa₄O₇ and the higher valence edge in CaGa₄O₇"}, "standard_errors": {}, "definitions": {"valence_offset_eV": "The film's valence edge less the substrate's.", "conduction_offset_eV": "The film's conduction edge less the substrate's.", "work_of_separation_J_per_m2": "The energy to part the interface into two relaxed slabs, with the film still strained.", "shortest_distance_across_A": "The shortest distance between an atom of the substrate and one of the film.", "interface_dipole_eV": "How far joining raises the film's levels against the substrate's, from where a common vacuum level puts them."}, "search": ["the learned potential PET-MAD, with D3's dispersion, relaxed 32 placings, and has a work of separation of 0.90 J/m² for this one", "MgCO₃ ends, before relaxing and in one cell of its face, in O₂, Mg₂C₂O₂ at 0.8 Å, O₂ at 1.5 Å, O₂ at 2.7 Å", "CaGa₄O₇ ends, before relaxing and in one cell of its face, in Ga₂, O₂ at 0.6 Å, CaO₂ at 1.1 Å, O₂ at 1.6 Å (the cut goes through a plane of Ga₄, and leaves it partly filled, with Ga₂)"], "other_endings": [], "bonding": "shortest distance across 1.99 Å (Ga–O, the film's atom first); contacts within 1.17 times their covalent radii and 0.7 Å of both atoms' shortest: Ga–O 3.0 per nm² at 1.99–2.01 Å, O–Mg 4.5 per nm² at 2.06–2.10 Å, Ca–O 1.5 per nm² at 2.33 Å", "structure": {"cell_A": [[4.619, 7.261, 0.0], [-4.619, 7.261, 0.0], [0.0, 0.0, 51.84]], "symbols": "O O Mg Mg C C O O O O O O Mg Mg C C O O O O O O Mg Mg C C O O O O O O Mg Mg C C O O O O O O Mg Mg C C O O O O O O Mg Mg C C O O O O O O Mg Mg C C O O O O O O Mg Mg C C O O O O O O Mg Mg C C O O O O O O Mg Mg C C O O O O O O Mg Mg C C O O O O O O Mg Mg C C O O O O O O Mg Mg C C O O O O O O Mg Mg C C O O O O Ga Ga O O O Ca O O O O Ga Ga Ga Ga O O O Ca O O O O Ga Ga Ga Ga O O O Ca O O O O Ga Ga Ga Ga O O O Ca O O O O Ga Ga Ga Ga O O O Ca O O O O Ga Ga Ga Ga O O O Ca O O O O Ga Ga Ga Ga O O O Ca O O O O Ga Ga Ga Ga O O O Ca O O O O Ga Ga", "substrate_atoms": 140, "positions_from_the_learned_potential_A": [[1.59, 5.14, 6.8], [-1.6, 8.77, 6.8], [-0.04, 7.78, 7.64], [0.04, 11.41, 7.64], [-2.27, 9.58, 7.47], [2.27, 5.95, 7.47], [1.04, 2.32, 7.42], [3.57, 5.95, 7.42], [-1.69, 10.44, 8.26], [1.68, 6.81, 8.26], [-0.66, 8.09, 9.55], [0.65, 4.46, 9.55], [-2.3, 10.72, 10.25], [2.29, 7.09, 10.25], [0.0, 12.54, 10.29], [-0.0, 8.91, 10.29], [3.34, 5.28, 10.26], [-3.34, 8.91, 10.26], [0.64, 6.1, 11.04], [-0.64, 9.73, 11.04], [1.67, 3.76, 12.24], [-1.67, 7.39, 12.24], [0.0, 13.66, 13.0], [0.0, 10.03, 13.0], [-2.31, 8.21, 13.0], [2.31, 4.58, 13.0], [-3.6, 8.21, 13.0], [-1.02, 11.84, 13.0], [-1.67, 9.03, 13.76], [1.67, 5.4, 13.76], [3.97, 6.7, 14.96], [0.64, 3.07, 14.96], [-2.31, 9.34, 15.72], [2.31, 5.71, 15.72], [0.0, 11.15, 15.72], [0.0, 7.52, 15.72], [-1.29, 11.15, 15.72], [-3.33, 7.52, 15.72], [0.64, 4.71, 16.47], [-0.64, 8.34, 16.47], [-2.95, 9.64, 17.67], [2.95, 6.01, 17.67], [0.0, 12.28, 18.43], [0.0, 8.64, 18.43], [2.31, 6.83, 18.43], [-2.31, 10.46, 18.43], [1.02, 6.83, 18.43], [-1.02, 10.46, 18.43], [-1.67, 7.65, 19.19], [1.67, 4.02, 19.19], [-0.64, 12.57, 20.42], [0.65, 1.69, 20.41], [-2.33, 7.94, 21.17], [2.31, 4.29, 21.19], [-0.0, 9.77, 21.19], [0.0, 13.38, 21.18], [-1.29, 9.74, 21.19], [1.28, 6.12, 21.16], [0.65, 3.29, 21.95], [3.99, 6.96, 21.91], [-2.91, 8.15, 23.19], [-1.69, 11.84, 23.16], [0.11, 3.6, 24.07], [-0.07, 0.19, 23.9], [2.34, 5.48, 23.89], [-2.3, 8.99, 23.95], [1.04, 5.48, 23.94], [-1.0, 8.97, 23.97], [3.0, 6.34, 24.51], [-2.92, 9.83, 24.64], [-3.03, 5.14, 6.8], [3.02, 8.77, 6.8], [-0.04, 0.52, 7.64], [0.04, 4.15, 7.64], [2.34, 9.58, 7.47], [-2.35, 5.95, 7.47], [1.04, 9.58, 7.42], [-1.05, 5.95, 7.42], [-1.69, 3.18, 8.26], [-2.94, 6.81, 8.26], [3.96, 8.09, 9.55], [0.65, 11.72, 9.55], [2.32, 10.72, 10.25], [-2.33, 7.09, 10.25], [0.0, 5.28, 10.29], [-0.0, 1.65, 10.29], [-1.28, 5.28, 10.26], [1.28, 8.91, 10.26], [0.64, 13.36, 11.04], [-0.64, 2.47, 11.04], [1.67, 11.02, 12.24], [2.95, 7.39, 12.24], [0.0, 6.4, 13.0], [-0.0, 2.77, 13.0], [2.31, 8.21, 13.0], [-2.31, 4.58, 13.0], [1.02, 8.21, 13.0], [-1.02, 4.58, 13.0], [2.95, 9.03, 13.76], [-2.95, 5.4, 13.76], [-0.64, 6.7, 14.96], [0.64, 10.33, 14.96], [2.31, 9.34, 15.72], [-2.31, 5.71, 15.72], [0.0, 3.89, 15.72], [-0.0, 0.26, 15.72], [-1.29, 3.89, 15.72], [1.29, 7.52, 15.72], [0.64, 11.97, 16.47], [-0.64, 1.08, 16.47], [1.67, 9.64, 17.67], [-1.67, 6.01, 17.67], [0.0, 5.01, 18.43], [-0.0, 1.38, 18.43], [-2.31, 6.83, 18.43], [2.31, 10.46, 18.43], [-3.6, 6.83, 18.43], [-1.02, 3.2, 18.43], [2.95, 7.65, 19.19], [1.67, 11.28, 19.19], [-0.63, 5.28, 20.38], [0.65, 8.97, 20.41], [2.33, 7.95, 21.12], [-2.33, 4.28, 21.13], [0.01, 2.5, 21.18], [0.0, 6.11, 21.12], [-1.28, 2.51, 21.14], [-3.33, 6.1, 21.21], [0.62, 10.58, 21.96], [-0.66, 6.94, 21.85], [1.7, 8.27, 23.06], [-1.62, 4.61, 23.09], [-0.15, 10.8, 24.01], [0.07, 7.29, 23.68], [-2.16, 5.4, 23.88], [2.27, 9.11, 23.85], [-3.45, 5.43, 24.07], [-1.07, 1.9, 23.89], [-1.44, 6.22, 24.59], [1.57, 9.86, 24.6], [0.9, 4.96, 44.01], [-0.95, 11.17, 44.15], [2.16, 4.32, 45.04], [0.04, 12.61, 43.74], [-0.68, 9.56, 43.52], [3.36, 7.38, 43.24], [0.96, 6.63, 43.34], [-0.52, 4.48, 43.04], [0.4, 1.63, 42.74], [2.29, 9.27, 42.65], [-0.77, 2.85, 42.14], [-0.42, 6.26, 42.07], [0.57, 9.42, 42.22], [0.84, 12.68, 42.06], [-2.24, 6.34, 41.83], [-0.49, 13.75, 41.34], [0.57, 11.03, 41.2], [-2.78, 8.46, 41.13], [-0.24, 8.16, 41.12], [0.62, 5.77, 40.58], [-0.63, 3.2, 40.33], [-2.27, 10.52, 40.17], [0.81, 4.15, 39.71], [0.65, 7.38, 39.66], [-0.57, 10.95, 39.73], [3.89, 6.94, 39.61], [2.34, 7.81, 39.22], [-3.96, 7.99, 39.06], [-0.54, 12.54, 38.77], [2.76, 9.91, 38.5], [0.37, 9.93, 38.5], [-0.51, 7.27, 38.22], [0.62, 4.6, 37.95], [-2.29, 4.77, 37.76], [-0.76, 5.65, 37.32], [-0.54, 8.9, 37.28], [0.61, 12.35, 37.32], [-3.79, 8.34, 37.28], [-2.26, 9.23, 36.84], [-0.55, 2.13, 36.64], [-4.03, 6.72, 36.38], [1.93, 4.08, 36.1], [-0.3, 11.33, 36.1], [0.62, 8.72, 35.83], [-0.56, 6.04, 35.54], [2.34, 6.2, 35.35], [0.82, 7.1, 34.92], [0.63, 10.33, 34.87], [4.06, 6.56, 34.92], [-0.75, 2.53, 34.87], [2.35, 10.69, 34.44], [0.64, 3.59, 34.25], [-0.54, 0.91, 33.96], [-1.86, 5.54, 33.68], [0.37, 12.82, 33.69], [-0.51, 10.16, 33.41], [0.62, 7.49, 33.14], [-2.29, 7.66, 32.95], [-0.76, 8.54, 32.51], [-0.54, 11.79, 32.47], [-4.01, 7.98, 32.5], [0.83, 3.97, 32.47], [2.36, 4.86, 32.03], [-0.55, 5.03, 31.83], [0.59, 2.35, 31.56], [1.93, 6.97, 31.29], [4.32, 6.96, 31.28], [0.58, 11.63, 30.99], [-0.59, 8.95, 30.76], [2.4, 9.14, 30.56], [0.82, 9.96, 30.2], [0.61, 13.24, 30.01], [-0.5, 2.22, 30.05], [-0.75, 5.41, 30.06], [-2.27, 6.35, 29.77], [0.61, 6.57, 29.57], [-0.5, 3.83, 29.03], [-1.79, 8.37, 28.83], [0.43, 1.16, 28.86], [-0.47, 13.03, 28.44], [0.44, 10.16, 28.43], [-2.35, 10.41, 28.02], [-0.82, 11.3, 27.72], [4.08, 7.51, 27.61], [0.69, 3.79, 27.49], [0.99, 7.13, 27.87], [2.42, 8.17, 27.57], [-0.59, 7.53, 27.01], [1.05, 5.53, 26.95], [2.07, 10.25, 26.83], [-0.49, 3.76, 26.05], [-4.31, 7.42, 25.99], [-0.24, 11.45, 25.98], [-2.45, 5.27, 27.05], [0.78, 12.95, 26.01], [-0.81, 5.76, 26.41]], "relaxed_positions_A": [[1.59, 5.14, 6.8], [-1.6, 8.77, 6.8], [-0.04, 7.78, 7.64], [0.04, 11.41, 7.64], [-2.27, 9.58, 7.47], [2.27, 5.95, 7.47], [1.04, 2.32, 7.42], [3.57, 5.95, 7.42], [-1.69, 10.44, 8.26], [1.68, 6.81, 8.26], [-0.66, 8.09, 9.55], [0.65, 4.46, 9.55], [-2.3, 10.72, 10.25], [2.29, 7.09, 10.25], [0.0, 12.54, 10.29], [-0.0, 8.91, 10.29], [3.34, 5.28, 10.26], [-3.34, 8.91, 10.26], [0.64, 6.1, 11.04], [-0.64, 9.73, 11.04], [1.67, 3.76, 12.24], [-1.67, 7.39, 12.24], [0.0, 13.66, 13.0], [0.0, 10.03, 13.0], [-2.31, 8.21, 13.0], [2.31, 4.58, 13.0], [-3.6, 8.21, 13.0], [-1.02, 11.84, 13.0], [-1.67, 9.03, 13.76], [1.67, 5.4, 13.76], [3.97, 6.7, 14.96], [0.64, 3.07, 14.96], [-2.31, 9.34, 15.72], [2.31, 5.71, 15.72], [0.0, 11.15, 15.72], [0.0, 7.52, 15.72], [-1.29, 11.15, 15.72], [-3.33, 7.52, 15.72], [0.64, 4.71, 16.47], [-0.64, 8.34, 16.47], [-2.95, 9.64, 17.67], [2.95, 6.01, 17.67], [0.0, 12.28, 18.43], [0.0, 8.64, 18.43], [2.31, 6.83, 18.43], [-2.31, 10.46, 18.43], [1.02, 6.83, 18.43], [-1.02, 10.46, 18.43], [-1.67, 7.65, 19.19], [1.67, 4.02, 19.19], [-0.64, 12.58, 20.41], [0.65, 1.69, 20.4], [-2.33, 7.95, 21.17], [2.31, 4.3, 21.19], [0.0, 9.78, 21.19], [0.0, 13.39, 21.18], [-1.29, 9.75, 21.18], [1.29, 6.12, 21.14], [0.64, 3.3, 21.95], [3.98, 6.96, 21.91], [-2.91, 8.16, 23.18], [-1.7, 11.85, 23.16], [0.1, 3.6, 24.06], [-0.06, 0.19, 23.9], [2.33, 5.5, 23.89], [-2.3, 9.01, 23.95], [1.03, 5.49, 23.93], [-1.0, 8.98, 23.96], [2.99, 6.36, 24.51], [-2.92, 9.85, 24.64], [-3.03, 5.14, 6.8], [3.02, 8.77, 6.8], [-0.04, 0.52, 7.64], [0.04, 4.15, 7.64], [2.34, 9.58, 7.47], [-2.35, 5.95, 7.47], [1.04, 9.58, 7.42], [-1.05, 5.95, 7.42], [-1.69, 3.18, 8.26], [-2.94, 6.81, 8.26], [3.96, 8.09, 9.55], [0.65, 11.72, 9.55], [2.32, 10.72, 10.25], [-2.33, 7.09, 10.25], [0.0, 5.28, 10.29], [-0.0, 1.65, 10.29], [-1.28, 5.28, 10.26], [1.28, 8.91, 10.26], [0.64, 13.36, 11.04], [-0.64, 2.47, 11.04], [1.67, 11.02, 12.24], [2.95, 7.39, 12.24], [0.0, 6.4, 13.0], [0.0, 2.77, 13.0], [2.31, 8.21, 13.0], [-2.31, 4.58, 13.0], [1.02, 8.21, 13.0], [-1.02, 4.58, 13.0], [2.95, 9.03, 13.76], [-2.95, 5.4, 13.76], [-0.64, 6.7, 14.96], [0.64, 10.33, 14.96], [2.31, 9.34, 15.72], [-2.31, 5.71, 15.72], [0.0, 3.89, 15.72], [0.0, 0.26, 15.72], [-1.29, 3.89, 15.72], [1.29, 7.52, 15.72], [0.64, 11.97, 16.47], [-0.64, 1.08, 16.47], [1.67, 9.64, 17.67], [-1.67, 6.01, 17.67], [0.0, 5.01, 18.43], [0.0, 1.38, 18.43], [-2.31, 6.83, 18.43], [2.31, 10.46, 18.43], [-3.6, 6.83, 18.43], [-1.02, 3.2, 18.43], [2.95, 7.65, 19.19], [1.67, 11.28, 19.19], [-0.64, 5.29, 20.38], [0.64, 8.98, 20.41], [2.32, 7.96, 21.12], [-2.32, 4.29, 21.13], [0.0, 2.51, 21.17], [0.0, 6.12, 21.12], [-1.28, 2.51, 21.15], [-3.33, 6.11, 21.2], [0.63, 10.6, 21.95], [-0.66, 6.95, 21.84], [1.69, 8.28, 23.06], [-1.63, 4.61, 23.09], [-0.15, 10.82, 24.0], [0.06, 7.3, 23.68], [-2.17, 5.42, 23.87], [2.27, 9.12, 23.84], [-3.46, 5.44, 24.04], [-1.07, 1.91, 23.86], [-1.45, 6.24, 24.58], [1.58, 9.88, 24.59], [0.9, 4.97, 43.99], [-0.96, 11.18, 44.12], [2.16, 4.33, 45.02], [0.03, 12.62, 43.72], [-0.69, 9.58, 43.5], [3.35, 7.39, 43.22], [0.95, 6.64, 43.32], [-0.53, 4.49, 43.01], [0.39, 1.65, 42.72], [2.29, 9.29, 42.62], [-0.77, 2.87, 42.11], [-0.43, 6.27, 42.04], [0.57, 9.43, 42.2], [0.83, 12.69, 42.03], [-2.24, 6.35, 41.81], [-0.5, 13.76, 41.31], [0.56, 11.05, 41.18], [-2.79, 8.47, 41.1], [-0.25, 8.17, 41.09], [0.62, 5.78, 40.56], [-0.64, 3.21, 40.31], [-2.27, 10.53, 40.15], [0.8, 4.16, 39.69], [0.64, 7.39, 39.64], [-0.58, 10.96, 39.7], [3.88, 6.95, 39.59], [2.33, 7.82, 39.2], [-3.97, 8.0, 39.03], [-0.55, 12.56, 38.75], [2.76, 9.93, 38.47], [0.36, 9.94, 38.48], [-0.52, 7.29, 38.2], [0.61, 4.61, 37.93], [-2.3, 4.78, 37.73], [-0.77, 5.67, 37.3], [-0.55, 8.92, 37.26], [0.6, 12.37, 37.29], [-3.8, 8.35, 37.25], [-2.26, 9.24, 36.81], [-0.55, 2.15, 36.62], [-4.04, 6.74, 36.35], [1.92, 4.1, 36.08], [-0.31, 11.34, 36.07], [0.61, 8.73, 35.8], [-0.57, 6.05, 35.52], [2.33, 6.21, 35.32], [0.81, 7.11, 34.89], [0.63, 10.34, 34.84], [4.05, 6.57, 34.89], [-0.75, 2.54, 34.84], [2.34, 10.7, 34.41], [0.63, 3.6, 34.22], [-0.55, 0.92, 33.93], [-1.86, 5.55, 33.66], [0.36, 12.83, 33.67], [-0.52, 10.18, 33.39], [0.61, 7.5, 33.12], [-2.3, 7.67, 32.92], [-0.77, 8.56, 32.48], [-0.55, 11.81, 32.45], [-4.01, 8.0, 32.48], [0.82, 3.98, 32.44], [2.35, 4.87, 32.0], [-0.55, 5.04, 31.81], [0.58, 2.37, 31.54], [1.92, 6.99, 31.27], [4.31, 6.97, 31.26], [0.57, 11.64, 30.96], [-0.6, 8.95, 30.74], [2.4, 9.14, 30.52], [0.82, 9.97, 30.18], [0.6, 13.25, 29.99], [-0.51, 2.24, 30.03], [-0.76, 5.43, 30.04], [-2.28, 6.37, 29.74], [0.6, 6.58, 29.55], [-0.52, 3.84, 29.01], [-1.79, 8.38, 28.8], [0.42, 1.2, 28.82], [-0.48, 13.05, 28.42], [0.42, 10.18, 28.41], [-2.36, 10.43, 28.02], [-0.84, 11.32, 27.71], [4.09, 7.53, 27.59], [0.68, 3.79, 27.49], [1.0, 7.13, 27.85], [2.42, 8.17, 27.51], [-0.59, 7.53, 26.99], [1.05, 5.52, 26.94], [2.06, 10.26, 26.83], [-0.5, 3.75, 26.04], [-4.31, 7.43, 25.96], [-0.24, 11.45, 25.96], [-2.45, 5.28, 27.04], [0.79, 12.96, 26.0], [-0.81, 5.76, 26.4]], "largest_force_eV_per_A": 0.152}, "notes_on_the_results": {"warnings": ["CaGa₄O₇'s bare levels, and so the dipole, are those of its partly filled plane, and may be far from a real surface's. So may the line-up, where the crystals hardly bond.", "The joined cell has rearranged, moving an atom of O in CaGa₄O₇ by 1.5 Å, and another search could end elsewhere.", "Alone, the slab of CaGa₄O₇ has rearranged, moving an atom of O by 1.3 Å. Its bare levels are that slab's, and the work is measured against it."]}, "run_times": ["structure search with the learned potential PET-MAD and D3 (236 atoms): 1,360 s on 16 vCPUs (AMD EPYC).", "r²SCAN+rVV10 potentials and edges of a bulk crystal in our DFT code, 2 runs (10 to 24 atoms): 5 to 10 s each on 16 vCPUs (AMD EPYC).", "HSE06 band edges of a bulk crystal in our DFT code (10 atoms): 7 s on 16 vCPUs (AMD EPYC).", "HSE06 band edges of a bulk crystal in our DFT code (24 atoms): 11 s on 60 vCPUs (AMD EPYC).", "r²SCAN+rVV10 relaxation of a slab in our DFT code, 3 runs (96 to 236 atoms): 123 to 950 s each on 16 vCPUs (AMD EPYC, Intel Xeon).", "r²SCAN+rVV10 single point of a slab in our DFT code, 3 runs (96 to 236 atoms): 67 to 517 s each on 16 vCPUs (AMD EPYC, Intel Xeon)."]}